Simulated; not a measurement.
{"formula": "Ba2NAt", "space_group": "R-3m", "property": "effective masses", "method": {"name": "r²SCAN+rVV10 without spin–orbit coupling or phonons, as the bare bands' conductivity masses, averaged over each edge's carriers at 300 K", "program": "The DFT code and BoltzTraP2 26.3.1", "known_error": "In our tests against HSE06 with spin–orbit coupling, r²SCAN's mean masses were 8% off for the electrons of 12 semiconductors and 13% off for the holes of nine, which were mostly too light."}, "notes": ["A carrier's mass is the harmonic mean over directions.", "The distance to the next band is the least at one k-point, among the states within 0.1 eV of the edge.", "Coordinates of k are in the reciprocal axes of the conventional cell.", "The remaining notes are on the crystal's structure and ground state.", "Nearly all the compounds of At from which the hull is built are copies of like elements' compounds, so a missing competing phase is likelier than usual.", "Spin–orbit coupling, left out unless a result names it, is strong in At. In our r²SCAN tests it raised four astatides' formation energies by 0.2 eV per At atom, lowered KAtF₄'s by as much, and narrowed the astatides' gaps by up to 0.9 eV.", "The gap in r²SCAN+rVV10 is typically 20 to 30% too narrow, by our tests."], "values": {"electron_mass_mₑ": 0.57, "electron_masses_by_direction_mₑ": {"in the ab plane": 0.49, "along c": 0.87}, "electron_density_of_states_mass_mₑ": 1.4, "effective_density_of_conduction_states_at_300_K_per_cm3": 4.2e+19, "conduction_bottom_at": "zone-boundary point k = (0, 0.5, 1)", "distance_to_the_next_conduction_band_eV": 1.61, "hole_mass_mₑ": 1.9, "hole_masses_by_direction_mₑ": {"in the ab plane": 1.6, "along c": 3.1}, "hole_density_of_states_mass_mₑ": 4.7, "effective_density_of_valence_states_at_300_K_per_cm3": 2.6e+20, "valence_top_at": "zone-boundary point k = (0, 0.5, 1)", "distance_to_the_next_valence_band_eV": 0.25}, "structure": {"cell": {"a": 4.206, "c": 25.312}, "sites": [["Ba", "6c", 0, 0, 0.2767], ["N", "3a", 0, 0, 0], ["At", "3b", 0, 0, 0.5]], "relaxed_in": "r²SCAN+rVV10", "starting_structure": "a guess, made by putting other elements into another crystal's structure, with its cell estimated from like compounds, by learned potentials and a fit to DFT's volumes"}, "ground_state": {"method": "r²SCAN+rVV10", "program": "dft", "energy_above_hull_meV_per_atom": 0, "magnetic_order": "none"}, "run_times": {"this_property": ["r²SCAN+rVV10 single point with band energies, 4 runs (4 atoms, 100 k-points): from 11 s (bands at 50 k-points) to 21 s (bands at 262 k-points) on 4 vCPUs, summing to 68 s.", "r²SCAN+rVV10 single point with band energies, 2 runs (4 atoms, 100 k-points, bands at 320 k-points): 9 s each on 16 vCPUs (AMD EPYC).", "BoltzTraP2, band interpolation and Boltzmann transport (4 atoms, 4 bands, 635 irreducible k-points): 22 s on 4 vCPUs (AMD EPYC).", "Together these used 11 vCPU-minutes."]}}